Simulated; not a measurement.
{"series": "Pairs of Nb on a site of Hf with a defect on a site of O in monoclinic HfO2, at the charge -2", "what_changes": "the partner", "about": "These values are gathered from the members' own records, and the series may have further members that aren't given here. A pair of members is compared in the methods that have both. The methods disagree on it if two put it in opposite orders, each by more than any stated margin, and it's otherwise too close to tell if one is within that margin. Signs are counted likewise. A percentage is null where the mean size is within the margin. Agreement between methods doesn't show that they're right.", "quantities": [{"quantity": "the relaxation volume with the Fermi level tied to the valence band's edge, in Å³", "methods_and_checks": ["Plane-wave PAW DFT, from supercells' stresses, with each method on its own lattice. Against measurements, and as a share of their mean size, HSE06 missed the volumes of 12 dopants in Si, Ge, GaAs and diamond by 20% on average, the pressure shifts of 16 levels in Si, Ge, GaAs and InP by 19%, and the traceless dipoles of 6 defects in Si and diamond by 26%, with every clear sign right. Most of those levels' shifts are largely the band's own. No other host was checked, and so no oxide or nitride."], "members": [{"member": "C on a site of O", "HSE06": 5.6, "DD-r²SCAN": 8.5, "r²SCAN": 7.8}, {"member": "N on a site of O", "note": "In the search this pair lay above its separated parts at every Fermi level, so it isn't bound, and would last only while they can't move.", "HSE06": 5.0, "DD-r²SCAN": 8.0, "r²SCAN": 7.0}], "agreement": {"margin": 0.7, "all methods": {"on_each_member's_sign": {"agree": 2, "disagree": 0}, "on_each_pair's_order": {"agree": 0, "disagree": 0, "too_close_to_tell": 1}}, "DD-r²SCAN against HSE06": {"on_each_member's_sign": {"agree": 2, "disagree": 0}, "on_each_pair's_order": {"agree": 0, "disagree": 0, "too_close_to_tell": 1}, "mean_difference": 2.95, "mean_absolute_difference_as_percent_of_the_mean_size": 55.7, "mean_absolute_difference_in_changes_between_members_as_percent_of_their_mean_size": null}, "r²SCAN against HSE06": {"on_each_member's_sign": {"agree": 2, "disagree": 0}, "on_each_pair's_order": {"agree": 0, "disagree": 0, "too_close_to_tell": 1}, "mean_difference": 2.1, "mean_absolute_difference_as_percent_of_the_mean_size": 39.6, "mean_absolute_difference_in_changes_between_members_as_percent_of_their_mean_size": null}}}]}